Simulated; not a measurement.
{"material": "Pm-3m NbIr₃(111) on P4₂/mnm MgF₂(101)", "family": "metals on semiconductors and insulators", "design": {"substrate": "MgF2", "film": "NbIr3", "fit": 1}, "method": "One abrupt interface between two stoichiometric slabs in vacuum, at 0 K, with the film strained to the substrate. Indices are on the axes of each space group's standard setting. Each crystal was relaxed beforehand in r²SCAN+rVV10 in VASP. The learned potential PET-MAD ranked its faces and endings, and with D3 chose the arrangement, and but for magnetic metals and some other magnets set the film's thinning and inner displacements and each slab's far face, which DFT holds as they are. r²SCAN+rVV10 in our DFT code (PAW, 480 eV, dipole correction) relaxed up to 6 Å on each side of the interface, and the same atoms of each slab alone, for up to three pairs of endings. The values are those of the pair with the highest work of separation less the cost of its two cuts, which is the potential's less what the bare slabs gain in DFT. Band edges are those of the unstrained bulk crystals in HSE06, plus any spin–orbit shift from r²SCAN in VASP, lined up by the atoms' potentials in each slab's middle, and followed to the interface along any field there.", "check_against_measurements": {"summary": "The barriers were compared with published measurements on 249 pairs, whatever face was measured and with a pair's two barriers related by its measured gap, and were 0.45 eV off for electrons and 0.53 for holes (root mean square), with the largest misses on wide gaps. Their differences between two substrates under one metal beat predicting none, though for electrons only narrowly without the gaps of over 5 eV, but those between two metals on one substrate didn't: they were 0.44 eV off against 0.38, though 70% of those measured at 0.2 eV or more had the right sign. The works were compared with those of 62 pairs, mostly from liquid drops on ceramics or glass and then raised by 28% (the median by which the solid metals' calculated surface energies exceed their liquids' measured surface tensions), and were 0.76 J/m² too high on average, most of all on nitrides, SiC and diamond, and their differences were worse than predicting none (1.04 against 0.54 J/m²). The dipole is unchecked. Where two metals' barriers were calculated to differ by 0.65 eV or more, the measured difference was typically a third of that, so a ranking of metals is the calculation's, and may not hold in real contacts. The 25 electron barriers that were calculated at 0.6 eV or less, with 1.5 eV or more for holes, were 0.5 eV too low on average. About a fifth of the library was added after this comparison: most of its magnets, ordered alloys and semimetals, every crystal of over 24 atoms, and those with Pr, Nd or a noble gas. Eleven electron barriers with those metals, seven of them Cr's, were then 0.77 eV off, or 0.43 without Cr on BN, which was 2.2 eV too low. Three more were stopped unfinished.", "properties": {"electron barrier": {"bar": "missed, with an error in a change of substrate of 0.63 eV, against a bar of 0.40 and 1.31 for predicting no change", "least_change_taken_as_resolved": "0.65 eV"}, "hole barrier": {"bar": "missed, with an error in a change of substrate of 0.80 eV, against a bar of 0.40 and 1.71 for predicting no change", "least_change_taken_as_resolved": "0.8 eV"}}, "failed": {"a barrier's change between two metals on one substrate": "an error of 0.44 eV, against a bar of 0.40 and 0.38 for predicting no change", "work of separation": "an error in a change of 1.04 J/m², against a bar of 0.45 and 0.54 for predicting no change"}}, "known_limit": "Against measurements of liquid metals on crystals with a gap, this method's works of separation did worse than predicting no change. They are those of ideal, clean faces, and can be many times the measured ones, above all on diamond, SiC and nitrides.", "warnings": ["Nothing tests how far the two crystals would react in time, or whether this interface could be grown. Other faces, endings or oxygen contents can give very different values."], "substrate": {"formula": "MgF2", "space_group": "P4_2/mnm", "lattice_lengths_A": [4.586, 4.586, 3.027], "face": "(101)", "cells_in_the_ending": 1, "outer_planes_before_relaxing": "F₂, Mg₂ at 0.8 Å, F₂ at 1.5 Å, F₂ at 2.5 Å", "on_the_relaxed_bare_face": "each element's outermost atom lies at a depth of 0.0 Å for F and 0.8 Å for Mg", "hse06_gap_eV": 9.63, "r2scan_rvv10_gap_without_spin_orbit_coupling_eV": 8.14, "spin_orbit_coupling_included": false, "bare_ionisation_energy_eV": 10.64, "bare_electron_affinity_eV": 1.01}, "film": {"formula": "NbIr3", "space_group": "Pm-3m", "lattice_lengths_A": [3.888, 3.888, 3.888], "face": "(111)", "cells_in_the_ending": 1, "outer_planes_before_relaxing": "NbIr₃, NbIr₃ at 2.2 Å", "on_the_relaxed_bare_face": "each element's outermost atom lies at a depth of 0.0 Å for Nb and 0.0 Å for Ir", "note": "The lattice lengths are the unstrained crystal's, and the bare levels the strained film's.", "bare_work_function_eV": 5.4}, "fit": "2 cells of NbIr₃(111) on 2 of MgF₂(101), with [10-1] along [10-1], in 50.4 Å² and 144 atoms; the film is strained by −0.1% and −3.7% in the plane and +0.9% along its normal", "values": {"electron_barrier_eV": 3.77, "hole_barrier_eV": 5.86, "work_of_separation_J_per_m2": 1.09, "shortest_distance_across_A": 2.15, "interface_dipole_eV": 0.63}, "standard_errors": {}, "definitions": {"electron_barrier_eV": "The substrate's conduction edge less the Fermi level.", "hole_barrier_eV": "The Fermi level less the substrate's valence edge.", "work_of_separation_J_per_m2": "The energy to part the interface into two relaxed slabs, with the film still strained.", "shortest_distance_across_A": "The shortest distance between an atom of the substrate and one of the film.", "interface_dipole_eV": "How far joining raises the film's levels against the substrate's, from where a common vacuum level puts them."}, "search": ["the learned potential PET-MAD, with D3's dispersion, relaxed 32 placings, and has a work of separation of 1.24 J/m² for this one", "MgF₂ ends, before relaxing and in one cell of its face, in F₂, Mg₂ at 0.8 Å, F₂ at 1.5 Å, F₂ at 2.5 Å", "NbIr₃ ends, before relaxing and in one cell of its face, in NbIr₃, NbIr₃ at 2.2 Å"], "other_endings": [], "bonding": "shortest distance across 2.15 Å (Nb–F, the film's atom first); contacts within 1.17 times their covalent radii and 0.7 Å of both atoms' shortest: Nb–F 4.0 per nm² at 2.15 Å, Ir–F 2.0 per nm² at 2.31 Å, Ir–Mg 7.9 per nm² at 3.12–3.14 Å", "structure": {"cell_A": [[0.0, 5.495, 0.0], [-9.173, 0.0, 0.0], [0.0, 0.0, 46.08]], "symbols": "F F Mg Mg F F F F Mg Mg F F F F Mg Mg F F F F Mg Mg F F F F Mg Mg F F F F Mg Mg F F F F Mg Mg F F F F Mg Mg F F F F Mg Mg F F F F Mg Mg F F F F Mg Mg F F F F Mg Mg F F F F Mg Mg F F F F Mg Mg F F F F Mg Mg F F F F Mg Mg F F Nb Ir Ir Ir Nb Ir Ir Ir Nb Ir Ir Ir Nb Ir Ir Ir Nb Ir Ir Ir Nb Ir Ir Ir Nb Ir Ir Ir Nb Ir Ir Ir Nb Ir Ir Ir Nb Ir Ir Ir Nb Ir Ir Ir Nb Ir Ir Ir", "substrate_atoms": 96, "positions_from_the_learned_potential_A": [[-3.21, 5.0, 6.75], [-3.68, 2.26, 6.75], [-4.46, 0.72, 7.54], [-2.42, 3.47, 7.54], [-1.4, 1.84, 8.2], [-0.9, 4.58, 8.21], [-3.2, 3.35, 9.33], [-3.68, 0.6, 9.33], [-4.61, 4.5, 10.04], [-2.27, 1.75, 10.04], [-1.4, 0.16, 10.8], [-0.9, 2.9, 10.8], [-3.2, 1.68, 11.81], [-3.68, 4.43, 11.81], [-4.59, 2.84, 12.58], [-2.29, 0.09, 12.58], [-1.39, 4.0, 13.34], [-0.9, 1.25, 13.34], [-3.2, 0.01, 14.34], [-3.68, 2.76, 14.34], [-4.59, 1.17, 15.11], [-2.29, 3.92, 15.11], [-1.39, 2.33, 15.87], [-0.9, 5.08, 15.87], [-3.2, 3.84, 16.87], [-3.68, 1.1, 16.87], [-4.59, 5.0, 17.63], [-2.29, 2.25, 17.63], [-1.39, 0.66, 18.4], [-0.9, 3.41, 18.4], [-3.2, 2.18, 19.39], [-3.68, 4.92, 19.39], [-4.59, 3.33, 20.16], [-2.29, 0.59, 20.16], [-1.39, 4.49, 20.93], [-0.91, 1.74, 20.94], [-3.19, 0.52, 21.95], [-3.69, 3.26, 21.95], [-4.61, 1.66, 22.68], [-2.27, 4.41, 22.68], [-1.39, 2.82, 23.47], [-0.87, 0.06, 23.46], [-3.17, 4.35, 24.48], [-3.71, 1.6, 24.47], [-4.54, 5.48, 25.22], [-2.34, 2.72, 25.22], [-1.34, 1.21, 25.84], [-1.02, 3.98, 25.94], [-7.79, 5.0, 6.75], [-8.26, 2.26, 6.75], [-9.04, 0.72, 7.54], [-7.01, 3.47, 7.54], [-5.99, 1.84, 8.2], [-5.48, 4.58, 8.21], [-7.78, 3.35, 9.33], [-8.27, 0.6, 9.33], [-0.02, 4.5, 10.04], [-6.86, 1.75, 10.04], [-5.98, 0.16, 10.8], [-5.48, 2.9, 10.8], [-7.78, 1.68, 11.81], [-8.27, 4.43, 11.81], [0.0, 2.84, 12.58], [-6.88, 0.09, 12.58], [-5.97, 4.0, 13.34], [-5.49, 1.25, 13.34], [-7.78, 0.01, 14.34], [-8.27, 2.76, 14.34], [0.0, 1.17, 15.11], [-6.88, 3.92, 15.11], [-5.97, 2.33, 15.87], [-5.49, 5.08, 15.87], [-7.78, 3.84, 16.87], [-8.27, 1.1, 16.87], [0.0, 5.0, 17.63], [-6.88, 2.25, 17.63], [-5.97, 0.66, 18.4], [-5.49, 3.41, 18.4], [-7.78, 2.18, 19.39], [-8.27, 4.92, 19.39], [0.0, 3.33, 20.16], [-6.88, 0.59, 20.16], [-5.97, 4.49, 20.93], [-5.49, 1.74, 20.92], [-7.77, 0.52, 21.95], [-8.28, 3.27, 21.95], [-9.17, 1.67, 22.7], [-6.87, 4.41, 22.69], [-6.01, 2.8, 23.45], [-5.48, 0.07, 23.47], [-7.8, 4.34, 24.5], [-8.25, 1.6, 24.52], [-9.15, 0.0, 25.25], [-6.89, 2.77, 25.25], [-5.9, 1.21, 25.93], [-5.5, 3.95, 25.82], [-4.33, 3.98, 39.33], [-2.06, 5.39, 39.3], [-4.32, 1.24, 39.3], [-2.06, 2.58, 39.3], [-2.8, 1.24, 37.15], [-5.08, 5.36, 37.1], [-2.79, 3.99, 37.1], [-5.08, 2.62, 37.1], [-5.83, 1.24, 34.84], [-3.54, 2.62, 34.84], [-5.83, 3.99, 34.84], [-3.54, 5.36, 34.84], [-4.29, 3.99, 32.62], [-1.99, 5.36, 32.58], [-4.29, 1.24, 32.59], [-2.0, 2.61, 32.59], [-2.76, 1.25, 30.24], [-5.05, 5.36, 30.33], [-2.75, 3.98, 30.35], [-5.05, 2.61, 30.34], [-5.79, 1.24, 28.05], [-3.46, 2.59, 28.12], [-1.17, 1.23, 28.12], [-3.47, 5.4, 28.12], [-8.92, 1.24, 39.33], [-6.65, 2.64, 39.3], [-8.9, 3.98, 39.3], [-6.65, 5.33, 39.3], [-7.39, 3.99, 37.15], [-0.5, 2.61, 37.1], [-7.38, 1.24, 37.1], [-0.5, 5.36, 37.1], [-1.25, 3.99, 34.84], [-8.13, 5.36, 34.84], [-1.25, 1.24, 34.84], [-8.13, 2.61, 34.84], [-8.88, 1.24, 32.62], [-6.58, 2.61, 32.59], [-8.88, 3.99, 32.59], [-6.58, 5.36, 32.58], [-7.34, 3.98, 30.24], [-0.47, 2.61, 30.33], [-7.34, 1.24, 30.34], [-0.47, 5.36, 30.32], [-1.2, 3.99, 28.05], [-8.05, 5.33, 28.12], [-5.75, 3.99, 28.13], [-8.05, 2.64, 28.12]], "relaxed_positions_A": [[-3.21, 5.0, 6.75], [-3.68, 2.26, 6.75], [-4.46, 0.72, 7.54], [-2.42, 3.47, 7.54], [-1.4, 1.84, 8.2], [-0.9, 4.58, 8.21], [-3.2, 3.35, 9.33], [-3.68, 0.6, 9.33], [-4.61, 4.5, 10.04], [-2.27, 1.75, 10.04], [-1.4, 0.16, 10.8], [-0.9, 2.9, 10.8], [-3.2, 1.68, 11.81], [-3.68, 4.43, 11.81], [-4.59, 2.84, 12.58], [-2.29, 0.09, 12.58], [-1.39, 4.0, 13.34], [-0.9, 1.25, 13.34], [-3.2, 0.01, 14.34], [-3.68, 2.76, 14.34], [-4.59, 1.17, 15.11], [-2.29, 3.92, 15.11], [-1.39, 2.33, 15.87], [-0.9, 5.08, 15.87], [-3.2, 3.84, 16.87], [-3.68, 1.1, 16.87], [-4.59, 5.0, 17.63], [-2.29, 2.25, 17.63], [-1.39, 0.66, 18.4], [-0.9, 3.41, 18.4], [-3.2, 2.18, 19.39], [-3.68, 4.92, 19.39], [-4.59, 3.33, 20.16], [-2.29, 0.59, 20.16], [-1.39, 4.49, 20.92], [-0.9, 1.74, 20.93], [-3.2, 0.5, 21.93], [-3.69, 3.25, 21.93], [-4.61, 1.66, 22.69], [-2.28, 4.41, 22.7], [-1.39, 2.82, 23.48], [-0.88, 0.06, 23.45], [-3.2, 4.32, 24.46], [-3.69, 1.58, 24.45], [-4.54, 5.48, 25.23], [-2.35, 2.7, 25.25], [-1.28, 1.24, 25.87], [-1.06, 4.0, 25.95], [-7.79, 5.0, 6.75], [-8.26, 2.26, 6.75], [-9.04, 0.72, 7.54], [-7.01, 3.47, 7.54], [-5.99, 1.84, 8.2], [-5.48, 4.58, 8.21], [-7.78, 3.35, 9.33], [-8.27, 0.6, 9.33], [-0.02, 4.5, 10.04], [-6.86, 1.75, 10.04], [-5.98, 0.16, 10.8], [-5.48, 2.9, 10.8], [-7.78, 1.68, 11.81], [-8.27, 4.43, 11.81], [0.0, 2.84, 12.58], [-6.88, 0.09, 12.58], [-5.97, 4.0, 13.34], [-5.49, 1.25, 13.34], [-7.78, 0.01, 14.34], [-8.27, 2.76, 14.34], [0.0, 1.17, 15.11], [-6.88, 3.92, 15.11], [-5.97, 2.33, 15.87], [-5.49, 5.08, 15.87], [-7.78, 3.84, 16.87], [-8.27, 1.1, 16.87], [0.0, 5.0, 17.63], [-6.88, 2.25, 17.63], [-5.97, 0.66, 18.4], [-5.49, 3.41, 18.4], [-7.78, 2.18, 19.39], [-8.27, 4.92, 19.39], [0.0, 3.33, 20.16], [-6.88, 0.59, 20.16], [-5.98, 4.49, 20.93], [-5.49, 1.74, 20.92], [-7.78, 0.51, 21.93], [-8.28, 3.26, 21.93], [-9.17, 1.67, 22.71], [-6.88, 4.41, 22.7], [-6.01, 2.81, 23.46], [-5.49, 0.07, 23.46], [-7.83, 4.32, 24.46], [-8.22, 1.57, 24.48], [-9.15, -0.01, 25.24], [-6.91, 2.77, 25.27], [-5.89, 1.22, 25.94], [-5.52, 3.96, 25.84], [-4.33, 4.0, 39.4], [-2.06, 5.4, 39.36], [-4.31, 1.25, 39.36], [-2.05, 2.59, 39.36], [-2.79, 1.25, 37.21], [-5.08, 5.37, 37.17], [-2.78, 4.0, 37.17], [-5.07, 2.63, 37.17], [-5.83, 1.25, 34.9], [-3.53, 2.63, 34.9], [-5.83, 4.0, 34.9], [-3.53, 5.37, 34.9], [-4.28, 4.0, 32.66], [-1.99, 5.37, 32.63], [-4.28, 1.25, 32.65], [-1.99, 2.63, 32.64], [-2.74, 1.26, 30.32], [-5.04, 5.39, 30.37], [-2.74, 3.99, 30.4], [-5.04, 2.61, 30.39], [-5.8, 1.26, 28.09], [-3.46, 2.6, 28.17], [-1.17, 1.25, 28.18], [-3.48, 5.42, 28.18], [-8.91, 1.25, 39.4], [-6.64, 2.65, 39.36], [-8.9, 4.0, 39.36], [-6.64, 5.34, 39.36], [-7.38, 4.0, 37.21], [-0.49, 2.62, 37.17], [-7.37, 1.25, 37.17], [-0.49, 5.38, 37.17], [-1.24, 4.0, 34.9], [-8.12, 5.38, 34.9], [-1.24, 1.25, 34.9], [-8.12, 2.63, 34.9], [-8.87, 1.25, 32.66], [-6.57, 2.63, 32.64], [-8.87, 4.0, 32.65], [-6.57, 5.38, 32.63], [-7.32, 3.99, 30.32], [-0.46, 2.64, 30.38], [-7.33, 1.26, 30.39], [-0.45, 5.36, 30.36], [-1.2, 4.0, 28.1], [-8.06, 5.33, 28.18], [-5.75, 4.01, 28.19], [-8.05, 2.67, 28.17]], "largest_force_eV_per_A": 0.056}, "run_times": ["structure search with the learned potential PET-MAD and D3 (144 atoms): 297 s on 16 vCPUs (AMD EPYC).", "r²SCAN+rVV10 potentials and edges of a bulk crystal in our DFT code (6 atoms): 3 s on 16 vCPUs (AMD EPYC).", "HSE06 band edges of a bulk crystal in our DFT code (6 atoms): 5 s on 16 vCPUs (Intel Xeon).", "r²SCAN+rVV10 relaxation of a slab in our DFT code, 3 runs (48 to 144 atoms): 65 to 682 s each on 16 vCPUs (AMD EPYC, Intel Xeon).", "r²SCAN+rVV10 single point of a slab in our DFT code, 3 runs (48 to 144 atoms): 84 to 350 s each on 16 vCPUs (AMD EPYC, Intel Xeon)."]}